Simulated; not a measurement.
{"material": "Fm-3m ZrO₂(111) on R3m InSe(0001)", "family": "junctions of semiconductors and insulators", "design": {"substrate": "InSe R3m", "film": "ZrO2 Fm-3m", "fit": 1}, "method": "One abrupt interface between two stoichiometric slabs in vacuum, at 0 K, with the film strained to the substrate. Indices are on the axes of each space group's standard setting. Each crystal was relaxed beforehand in r²SCAN+rVV10 in VASP. The learned potential PET-MAD ranked its faces and endings, and with D3 chose the arrangement, and but for magnetic metals and some other magnets set the film's thinning and inner displacements and each slab's far face, which DFT holds as they are. r²SCAN+rVV10 in our DFT code (PAW, 480 eV, dipole correction) relaxed up to 6 Å on each side of the interface, and the same atoms of each slab alone, for up to three pairs of endings. The values are those of the pair with the highest work of separation less the cost of its two cuts, which is the potential's less what the bare slabs gain in DFT. Band edges are those of the unstrained bulk crystals in HSE06, plus any spin–orbit shift from r²SCAN in VASP, lined up by the atoms' potentials in each slab's middle, and followed to the interface along any field there.", "check_against_measurements": {"summary": "The valence offsets were compared with published measurements on 103 pairs, whatever face was measured, and the conduction offsets on 40, many of them derived from measured gaps. They were 0.91 and 0.93 eV off (root mean square). Half of the valence offsets were within 0.38 eV, but 19 missed by over 1 eV, and the worst by 3.9 eV. Sorted afterwards, those with a face that is said to be made neutral by a partly filled plane, or with a warning of a field, did no better than predicting no change, and those with a gap of over 6 eV were about 1.2 eV off. The work and the dipole are unchecked. About a fifth of the library was added after this comparison: most of its magnets, ordered alloys and semimetals, every crystal of over 24 atoms, and those with Pr, Nd or a noble gas.", "properties": {"valence offset": {"bar": "missed, with a mean error in a change of 0.92 eV, against a bar of 0.35 and 1.76 for predicting no change", "least_change_taken_as_resolved": "0.95 eV"}, "conduction offset": {"bar": "missed, with a mean error in a change of 0.70 eV, against a bar of 0.35 and 1.42 for predicting no change", "least_change_taken_as_resolved": "0.95 eV"}}}, "known_limit": "Our DFT code often warns that a k-mesh, which is shifted off Γ, lacks the crystal's symmetry. For 107 bulk crystals with that warning, the HSE06 gaps were within 0.1 eV of VASP's. Its effect on the slabs is untested.", "warnings": ["Nothing tests how far the two crystals would react in time, or whether this interface could be grown. Other faces, endings or oxygen contents can give very different values."], "substrate": {"formula": "InSe", "space_group": "R3m", "lattice_lengths_A": [4.022, 4.022, 25.297], "face": "(0001)", "cells_in_the_ending": 1, "outer_planes_before_relaxing": "Se, In at 1.3 Å", "on_the_relaxed_bare_face": "each element's outermost atom lies at a depth of 0.0 Å for Se and 1.3 Å for In", "hse06_gap_eV": 1.12, "r2scan_rvv10_gap_without_spin_orbit_coupling_eV": 0.8, "spin_orbit_coupling_included": true, "bare_ionisation_energy_eV": 5.68, "bare_electron_affinity_eV": 4.56}, "film": {"formula": "ZrO2", "space_group": "Fm-3m", "lattice_lengths_A": [5.081, 5.081, 5.081], "face": "(111)", "cells_in_the_ending": 1, "outer_planes_before_relaxing": "O, Zr at 0.7 Å, O at 1.5 Å, O at 2.9 Å", "on_the_relaxed_bare_face": "each element's outermost atom lies at a depth of 0.0 Å for O and 0.8 Å for Zr", "note": "The lattice lengths are the unstrained crystal's, and the bare levels the strained film's.", "hse06_gap_eV": 5.0, "r2scan_rvv10_gap_without_spin_orbit_coupling_eV": 3.89, "spin_orbit_coupling_included": true, "bare_ionisation_energy_eV": 8.07, "bare_electron_affinity_eV": 3.07}, "fit": "4 cells of ZrO₂(111) on 3 of InSe(0001), with [1-10] along [10-10], in 42.0 Å² and 120 atoms; the film is strained by −3.0% and −3.0% in the plane and +3.6% along its normal", "values": {"valence_offset_eV": -2.38, "conduction_offset_eV": 1.49, "work_of_separation_J_per_m2": 0.26, "shortest_distance_across_A": 3.23, "interface_dipole_eV": 0.01, "alignment": "straddling (type I), with the lower conduction edge in InSe and the higher valence edge in InSe"}, "standard_errors": {}, "definitions": {"valence_offset_eV": "The film's valence edge less the substrate's.", "conduction_offset_eV": "The film's conduction edge less the substrate's.", "work_of_separation_J_per_m2": "The energy to part the interface into two relaxed slabs, with the film still strained.", "shortest_distance_across_A": "The shortest distance between an atom of the substrate and one of the film.", "interface_dipole_eV": "How far joining raises the film's levels against the substrate's, from where a common vacuum level puts them."}, "search": ["the learned potential PET-MAD, with D3's dispersion, relaxed 32 placings, and has a work of separation of 0.30 J/m² for this one", "InSe ends, before relaxing and in one cell of its face, in Se, In at 1.3 Å", "ZrO₂ ends, before relaxing and in one cell of its face, in O, Zr at 0.7 Å, O at 1.5 Å, O at 2.9 Å"], "other_endings": [], "bonding": "shortest distance across 3.23 Å (O–Se, the film's atom first); contacts within 1.17 times their covalent radii and 0.7 Å of both atoms' shortest: none", "structure": {"cell_A": [[0.0, 6.966, 0.0], [-6.033, -3.483, 0.0], [0.0, 0.0, 60.48]], "symbols": "Se In In Se Se In In Se Se In In Se Se In In Se Se In In Se Se In In Se Se In In Se Se In In Se Se In In Se O Zr O O Zr O O Zr O O Zr O O Zr O O Zr O O Zr O O Zr O O Zr O O Zr O O Zr O O Zr O O Zr O O Zr O O Zr O O Zr O O Zr O O Zr O O Zr O O Zr O O Zr O O Zr O O Zr O O Zr O O Zr O O Zr O O Zr O O Zr O", "substrate_atoms": 36, "positions_from_the_learned_potential_A": [[-2.01, 3.49, 7.74], [-4.02, 2.33, 9.02], [-4.02, 2.32, 11.81], [-0.0, 0.0, 13.08], [-4.02, 2.32, 16.19], [-2.01, 1.16, 17.46], [-2.01, 1.16, 20.24], [-4.02, 2.32, 21.51], [-2.01, 1.16, 24.62], [-4.02, 0.0, 25.9], [-0.01, 6.96, 28.69], [-2.01, 1.18, 29.93], [-4.02, 0.01, 7.74], [-6.03, -1.15, 9.02], [-0.0, 2.32, 11.81], [-2.01, 3.48, 13.08], [-0.0, 2.32, 16.19], [-4.02, -2.32, 17.46], [-4.02, -2.32, 20.24], [0.0, 2.32, 21.51], [-4.02, -2.32, 24.62], [-0.0, 0.0, 25.89], [-2.01, 3.48, 28.65], [-4.01, 4.61, 29.93], [-6.03, -3.48, 7.74], [-2.01, -1.15, 9.02], [-2.01, -1.16, 11.81], [-4.02, 0.0, 13.08], [-2.01, -1.16, 16.19], [-6.03, 1.16, 17.46], [0.0, 4.64, 20.24], [-2.01, -1.16, 21.51], [-0.0, 4.64, 24.62], [-2.01, 3.48, 25.88], [-4.03, -0.01, 28.71], [-0.03, 4.64, 29.93], [-3.04, 1.68, 52.74], [-4.05, -0.06, 51.88], [-2.03, -0.06, 51.1], [-4.04, -0.06, 49.67], [-2.04, -0.06, 48.88], [-3.04, 1.68, 48.11], [-2.03, -0.06, 46.63], [-3.04, 1.68, 45.85], [-4.04, -0.06, 45.07], [-3.04, 1.68, 43.59], [-4.04, -0.06, 42.81], [-2.03, -0.06, 42.03], [-4.04, -0.06, 40.55], [-2.03, -0.06, 39.77], [-3.04, 1.68, 38.99], [-2.03, -0.06, 37.51], [-3.03, 1.68, 36.75], [-4.04, -0.06, 35.95], [-3.03, 1.68, 34.53], [-4.04, -0.06, 33.77], [-2.04, -0.07, 32.89], [-3.04, 5.17, 52.74], [-4.05, 3.42, 51.88], [-2.03, 3.42, 51.1], [-4.04, 3.43, 49.67], [-2.04, 3.43, 48.88], [-3.04, 5.17, 48.11], [-2.03, 3.43, 46.63], [-3.04, 5.17, 45.85], [-4.04, 3.43, 45.07], [-3.04, 5.17, 43.59], [-4.04, 3.43, 42.81], [-2.03, 3.43, 42.03], [-4.04, 3.43, 40.55], [-2.03, 3.43, 39.77], [-3.04, 5.17, 38.99], [-2.03, 3.42, 37.51], [-3.04, 5.16, 36.75], [-4.05, 3.42, 35.95], [-3.03, 5.16, 34.53], [-4.04, 3.42, 33.75], [-2.03, 3.42, 32.88], [-0.02, 3.42, 52.74], [-1.03, 1.68, 51.88], [-5.05, -1.8, 51.1], [-1.03, 1.68, 49.67], [-5.05, -1.8, 48.88], [-0.02, 3.43, 48.11], [-5.05, -1.8, 46.63], [-0.02, 3.43, 45.85], [-1.03, 1.68, 45.07], [-0.02, 3.43, 43.59], [-1.03, 1.68, 42.81], [-5.05, -1.8, 42.03], [-1.03, 1.68, 40.55], [-5.05, -1.8, 39.77], [-0.02, 3.43, 38.99], [-5.05, -1.8, 37.51], [-0.02, 3.42, 36.75], [-1.02, 1.68, 35.95], [-0.03, 3.43, 34.52], [-1.03, 1.68, 33.75], [-5.06, -1.79, 32.9], [-0.02, 6.91, 52.74], [-1.03, 5.16, 51.88], [-5.05, 1.68, 51.1], [-1.03, 5.17, 49.67], [-5.05, 1.68, 48.88], [-0.02, 6.91, 48.11], [-5.05, 1.68, 46.63], [-0.02, 6.91, 45.85], [-1.03, 5.17, 45.07], [-0.02, 6.91, 43.59], [-1.03, 5.17, 42.81], [-5.05, 1.68, 42.03], [-1.03, 5.17, 40.55], [-5.05, 1.68, 39.77], [-0.02, 6.91, 38.99], [-5.04, 1.68, 37.51], [-0.02, 6.9, 36.75], [-1.02, 5.17, 35.95], [-0.02, 6.9, 34.52], [-1.03, 5.17, 33.75], [-5.02, 1.69, 32.89]], "relaxed_positions_A": [[-2.01, 3.49, 7.74], [-4.02, 2.33, 9.02], [-4.02, 2.32, 11.81], [0.0, 0.0, 13.08], [-4.02, 2.32, 16.19], [-2.01, 1.16, 17.46], [-2.01, 1.16, 20.24], [-4.02, 2.32, 21.51], [-2.01, 1.16, 24.62], [-4.02, 0.0, 25.89], [-0.0, 6.97, 28.67], [-2.01, 1.18, 29.93], [-4.02, 0.01, 7.74], [-6.03, -1.15, 9.02], [0.0, 2.32, 11.81], [-2.01, 3.48, 13.08], [0.0, 2.32, 16.19], [-4.02, -2.32, 17.46], [-4.02, -2.32, 20.24], [0.0, 2.32, 21.51], [-4.02, -2.32, 24.62], [-0.0, 0.0, 25.88], [-2.01, 3.48, 28.64], [-4.0, 4.63, 29.93], [-6.03, -3.48, 7.74], [-2.01, -1.15, 9.02], [-2.01, -1.16, 11.81], [-4.02, 0.0, 13.08], [-2.01, -1.16, 16.19], [-6.03, 1.16, 17.46], [0.0, 4.64, 20.24], [-2.01, -1.16, 21.51], [0.0, 4.64, 24.62], [-2.01, 3.48, 25.87], [-4.02, -0.0, 28.68], [-0.02, 4.64, 29.93], [-3.03, 1.68, 52.79], [-4.04, -0.07, 51.93], [-2.03, -0.06, 51.15], [-4.04, -0.06, 49.72], [-2.03, -0.06, 48.93], [-3.04, 1.68, 48.16], [-2.03, -0.06, 46.68], [-3.04, 1.68, 45.9], [-4.04, -0.06, 45.12], [-3.04, 1.68, 43.64], [-4.04, -0.06, 42.86], [-2.03, -0.06, 42.08], [-4.04, -0.06, 40.6], [-2.03, -0.06, 39.82], [-3.04, 1.68, 39.04], [-2.04, -0.06, 37.56], [-3.04, 1.68, 36.77], [-4.04, -0.06, 35.98], [-3.03, 1.69, 34.56], [-4.04, -0.06, 33.78], [-2.04, -0.08, 32.93], [-3.03, 5.16, 52.79], [-4.04, 3.42, 51.93], [-2.03, 3.42, 51.15], [-4.04, 3.42, 49.72], [-2.03, 3.42, 48.93], [-3.04, 5.17, 48.16], [-2.03, 3.42, 46.68], [-3.04, 5.17, 45.9], [-4.04, 3.42, 45.12], [-3.04, 5.17, 43.64], [-4.04, 3.42, 42.86], [-2.03, 3.42, 42.08], [-4.04, 3.42, 40.6], [-2.03, 3.42, 39.82], [-3.04, 5.17, 39.04], [-2.03, 3.42, 37.56], [-3.04, 5.16, 36.77], [-4.05, 3.42, 35.99], [-3.03, 5.15, 34.56], [-4.04, 3.42, 33.77], [-2.03, 3.42, 32.91], [-0.02, 3.42, 52.79], [-1.03, 1.68, 51.93], [-5.05, -1.8, 51.15], [-1.03, 1.68, 49.72], [-5.05, -1.8, 48.93], [-0.02, 3.42, 48.16], [-5.05, -1.8, 46.68], [-0.02, 3.42, 45.9], [-1.02, 1.68, 45.12], [-0.02, 3.42, 43.64], [-1.02, 1.68, 42.86], [-5.05, -1.8, 42.08], [-1.03, 1.68, 40.6], [-5.05, -1.8, 39.82], [-0.02, 3.42, 39.04], [-5.04, -1.8, 37.56], [-0.02, 3.42, 36.77], [-1.02, 1.68, 35.99], [-0.03, 3.43, 34.56], [-1.02, 1.69, 33.77], [-5.06, -1.79, 32.94], [-0.02, 6.91, 52.79], [-1.03, 5.16, 51.93], [-5.05, 1.68, 51.15], [-1.03, 5.17, 49.72], [-5.05, 1.68, 48.93], [-0.02, 6.91, 48.16], [-5.05, 1.68, 46.68], [-0.02, 6.91, 45.9], [-1.02, 5.17, 45.12], [-0.02, 6.91, 43.64], [-1.02, 5.17, 42.86], [-5.05, 1.68, 42.08], [-1.03, 5.17, 40.6], [-5.05, 1.68, 39.82], [-0.02, 6.91, 39.04], [-5.04, 1.68, 37.56], [-0.02, 6.91, 36.77], [-1.02, 5.17, 35.99], [-0.02, 6.91, 34.55], [-1.03, 5.17, 33.77], [-5.03, 1.68, 32.94]], "largest_force_eV_per_A": 0.032}, "notes_on_the_results": {"warnings": ["In the slab of ZrO₂, the elements' potentials have shifted from the bulk's by amounts that differ by 0.27 eV, and their mean places its edges."]}, "run_times": ["structure search with the learned potential PET-MAD and D3 (120 atoms): 162 s on 16 vCPUs (Intel Xeon).", "r²SCAN+rVV10 potentials and edges of a bulk crystal in our DFT code, 2 runs (3 to 4 atoms): 3 to 8 s each on 16 vCPUs (AMD EPYC, Intel Xeon).", "HSE06 band edges of a bulk crystal in our DFT code, 2 runs (3 to 4 atoms): 7 to 13 s each on 16 vCPUs (AMD EPYC, Intel Xeon).", "r²SCAN+rVV10 relaxation of a slab in our DFT code, 3 runs (36 to 120 atoms): 26 to 604 s each on 16 vCPUs (AMD EPYC).", "r²SCAN+rVV10 single point of a slab in our DFT code, 3 runs (36 to 120 atoms): 36 to 159 s each on 16 vCPUs (AMD EPYC, Intel Xeon)."]}